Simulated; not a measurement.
{"property": "wetting of a surface by a metal: the energies of its first pseudomorphic layers", "metal": "Re", "substrate": "bare WC(0001), ending in W", "series": ["Whole layers on bare WC(0001), ending in W, by the metal", "Whole layers of Re, by the substrate"], "slab": "The slab was cut from the bulk crystal, with 7 atomic layers, and W outermost on both sides. The lowest 3 are held at the bulk's places. Its cell has 7 atoms.", "method": "Plane-wave PAW DFT, with a dipole correction, a 16×16 k-mesh and 0.15 eV of Gaussian smearing, from which the energies are extrapolated to none. r²SCAN+rVV10 (cutoff 450 eV) chose the structures. PBEsol (420 eV), rev-vdW-DF2 (420 eV) and RPBE (420 eV) relaxed those again wherever they give a value, with no wider search. All are on r²SCAN+rVV10's lattice. In the DFT code each final energy had a search for lower electronic states with collinear spins, which doesn't try every magnetic order. There is no spin–orbit, zero-point or thermal term, and no vibrations were calculated. The free atom is in each method's lowest state, which needn't be the real atom's.", "search": "Each layer has one atom in the face's smallest cell. It was relaxed from several symmetric places on each of the lowest stacks so far. Each method then relaxed the best again from a shifted start with no symmetry, while the other places may be saddles. The face's smallest cell allows nothing with a longer period, such as a slightly denser or looser layer, a dislocation, a ripple, or an alloy or antiferromagnetic order within a layer, any of which could lie lower. The clean face is unreconstructed too, which favours wetting where the real one reconstructs.", "definitions": "A layer's energy is the best stack's with it less the best without it, for each atom, over the unstrained bulk metal. If the first is negative, a whole layer is lower than large islands on this bare surface, so the metal wets it in equilibrium. If it's positive, this pseudomorphic layer alone doesn't wet.", "known_errors": "This method missed our own mark against measurements. In r²SCAN+rVV10 the first layer's sign gave the observed growth in 29 of 35 pairs, and wrongly said 'wets' in 1 and 'does not wet' in 5, while guessing that metals alone are wetted gets 29. Most of the latter misses are cobalt's. Real growth needn't be in equilibrium, and no nitride or carbide was among those pairs. On twelve of their own faces, metals' layers, which should be zero, were within 0.04 eV of it (about 1% of their cohesive energies). The smallest cell can hold a layer that isn't stable. ", "doubts": ["Some of these results are doubtful; see the notes after them."], "layers'_energies_over_the_bulk_metal_eV": {"layer 1": {"r²SCAN+rVV10": 0.48, "PBEsol": 0.48, "rev-vdW-DF2": 0.41, "RPBE": 0.4}, "layer 2": {"r²SCAN+rVV10": -0.26, "PBEsol": -0.25, "rev-vdW-DF2": -0.29, "RPBE": -0.35}, "layer 3": {"r²SCAN+rVV10": 0.33, "PBEsol": 0.31, "rev-vdW-DF2": 0.28, "RPBE": 0.25}}, "agreement_on_the_sign": {"layer 1": "all 4 methods agree", "layer 2": "all 4 methods agree", "layer 3": "all 4 methods agree"}, "first_layer's_change_of_the_surface_energy_J_per_m2": {"r²SCAN+rVV10": 1.06, "PBEsol": 1.05, "rev-vdW-DF2": 0.9, "RPBE": 0.87}, "first_layer's_binding_against_free_atoms_eV": {"r²SCAN+rVV10": 7.48, "PBEsol": 8.31, "rev-vdW-DF2": 7.67, "RPBE": 6.65}, "free_atom's_unpaired_electrons": {"r²SCAN+rVV10": 5.0, "PBEsol": 5.0, "rev-vdW-DF2": 5.0, "RPBE": 5.0}, "bulk_metal_cohesive_energy_eV": {"r²SCAN+rVV10": 7.96, "PBEsol": 8.79, "rev-vdW-DF2": 8.08, "RPBE": 7.04}, "in_r²SCAN+rVV10": {"surface_cell_ang": [[2.518, 1.454], [-2.518, 1.454]], "bulk_metal": "hcp, with a = 2.752 Å and c = 4.453 Å", "principal_strains_of_the_layers_percent": {"against its own hcp (0001)": [5.7, 5.7]}, "clean_slab": {"work_function_eV": 5.12}, "with 1 layer": {"neighbours_beneath_from_the_first_layer_up": ["2 W at 2.59 Å and 1 W at 2.95 Å"], "top_layer's_other_places_over_this_one_eV": {"1 W at 2.47 Å and 2 W at 2.84 Å": 0.08}, "bader_charges_from_the_first_layer_up_e": [-0.32], "Hirshfeld_moments_from_the_first_layer_up_muB": [0.0], "top_layer's_d_band_centre_within_-10_to_8_eV_of_the_Fermi_level_eV": -0.39, "work_function_eV": 4.81, "atoms_ang": ["W 0.000 0.000 2.000", "C -0.839 1.454 3.416", "W 0.000 0.000 4.833", "C -0.840 1.454 6.243", "W 0.003 0.000 7.671", "C -0.834 1.454 9.073", "W -0.005 0.000 10.504", "Re 2.068 0.000 12.605"]}, "with 2 layers": {"neighbours_beneath_from_the_first_layer_up": ["1 W at 2.86 Å and 2 W at 2.87 Å, and straight above C at a depth of 3.71 Å", "3 Re at 2.60 Å, and straight above W at a depth of 4.31 Å"], "bader_charges_from_the_first_layer_up_e": [-0.11, -0.09], "Hirshfeld_moments_from_the_first_layer_up_muB": [0.0, 0.0], "top_layer's_d_band_centre_within_-10_to_8_eV_of_the_Fermi_level_eV": -0.37, "work_function_eV": 4.84, "atoms_ang": ["W 0.000 0.000 2.000", "C -0.839 1.454 3.416", "W 0.000 0.000 4.833", "C -0.839 1.454 6.249", "W 0.000 0.000 7.669", "C -0.840 1.453 9.094", "W -0.001 0.000 10.485", "Re 1.673 -0.001 12.806", "Re 5.030 -0.001 14.796"]}, "with 3 layers": {"neighbours_beneath_from_the_first_layer_up": ["3 W at 2.79 Å, and straight above C at a depth of 3.64 Å", "2 Re at 2.72 Å and 1 Re at 2.73 Å", "2 Re at 2.62 Å and 1 Re at 2.63 Å, and straight above Re at a depth of 4.16 Å"], "bader_charges_from_the_first_layer_up_e": [-0.28, 0.14, -0.1], "Hirshfeld_moments_from_the_first_layer_up_muB": [0.0, 0.0, 0.0], "top_layer's_d_band_centre_within_-10_to_8_eV_of_the_Fermi_level_eV": -0.35, "work_function_eV": 4.87, "atoms_ang": ["W 0.000 0.000 2.000", "C -0.839 1.454 3.416", "W 0.000 0.000 4.833", "C -0.839 1.454 6.242", "W 0.001 0.000 7.671", "C -0.838 1.454 9.079", "W 0.001 0.000 10.490", "Re 1.684 0.003 12.721", "Re 3.370 0.004 14.862", "Re 6.722 0.004 16.879"]}}, "notes_on_the_results": {"doubts": ["With the stack of 1, a layer moved from r²SCAN+rVV10's structure by 0.4 Å in PBEsol and 0.4 Å in rev-vdW-DF2, so that energy is of another structure, which also affects any that is counted from it."]}, "run_times": ["r²SCAN+rVV10 relaxation of a clean slab (7 atoms): 46 s on 16 vCPUs (AMD EPYC).", "r²SCAN+rVV10 relaxation of whole layers, with the search for lower states, in the DFT code, 34 runs (8 to 10 atoms): 140 to 375 s each on 8 vCPUs (AMD EPYC, Intel Xeon).", "r²SCAN+rVV10 relaxation of whole layers from a shifted start, with no symmetry, in the DFT code, 3 runs (8 to 10 atoms): 39 to 70 s each on 8 vCPUs (AMD EPYC).", "PBEsol relaxation of a clean slab (7 atoms): 4 s on 16 vCPUs (AMD EPYC).", "PBEsol relaxation of whole layers, with the search for lower states, in the DFT code, 3 runs (8 to 10 atoms): 73 to 85 s each on 8 vCPUs (AMD EPYC).", "PBEsol relaxation of whole layers from a shifted start, with no symmetry, in the DFT code, 3 runs (8 to 10 atoms): 39 to 55 s each on 8 vCPUs (AMD EPYC, Intel Xeon).", "rev-vdW-DF2 relaxation of a clean slab (7 atoms): 7 s on 16 vCPUs (AMD EPYC).", "rev-vdW-DF2 relaxation of whole layers, with the search for lower states, in the DFT code, 3 runs (8 to 10 atoms): 85 to 106 s each on 8 vCPUs (AMD EPYC).", "rev-vdW-DF2 relaxation of whole layers from a shifted start, with no symmetry, in the DFT code, 3 runs (8 to 10 atoms): 37 to 49 s each on 8 vCPUs (AMD EPYC).", "RPBE relaxation of a clean slab (7 atoms): 4 s on 16 vCPUs (AMD EPYC).", "RPBE relaxation of whole layers, with the search for lower states, in the DFT code, 3 runs (8 to 10 atoms): 104 to 109 s each on 8 vCPUs (AMD EPYC, Intel Xeon).", "RPBE relaxation of whole layers from a shifted start, with no symmetry, in the DFT code, 3 runs (8 to 10 atoms): 38 to 44 s each on 8 vCPUs (AMD EPYC).", "r²SCAN+rVV10 single point of a clean slab, with the search for lower states, in the DFT code (7 atoms): 42 s on 16 vCPUs (AMD EPYC).", "r²SCAN+rVV10 states of a free atom in the DFT code (1 atoms): 34 s on 8 vCPUs (AMD EPYC).", "r²SCAN+rVV10 relaxation of a bulk metal in the DFT code (2 atoms): 15 s on 8 vCPUs (AMD EPYC).", "PBEsol single point of a clean slab, with the search for lower states, in the DFT code (7 atoms): 22 s on 16 vCPUs (AMD EPYC).", "PBEsol states of a free atom in the DFT code (1 atoms): 11 s on 8 vCPUs (AMD EPYC).", "PBEsol relaxation of a bulk metal in the DFT code (2 atoms): 9 s on 8 vCPUs (AMD EPYC).", "rev-vdW-DF2 single point of a clean slab, with the search for lower states, in the DFT code (7 atoms): 25 s on 16 vCPUs (AMD EPYC).", "rev-vdW-DF2 states of a free atom in the DFT code (1 atoms): 17 s on 8 vCPUs (AMD EPYC).", "rev-vdW-DF2 relaxation of a bulk metal in the DFT code (2 atoms): 11 s on 8 vCPUs (AMD EPYC).", "RPBE single point of a clean slab, with the search for lower states, in the DFT code (7 atoms): 21 s on 16 vCPUs (AMD EPYC).", "RPBE states of a free atom in the DFT code (1 atoms): 10 s on 8 vCPUs (AMD EPYC).", "RPBE relaxation of a bulk metal in the DFT code (2 atoms): 8 s on 8 vCPUs (AMD EPYC)."]}